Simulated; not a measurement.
{"formula": "Ra2SrTeO6", "space_group": "Fm-3m", "property": "Bader charges", "method": {"name": "r²SCAN, with Bader's analysis of the density", "program": "our DFT code", "known_error": "In our tests on over 100 crystals, our DFT code's and VASP's mean charges of an element differed by 0.01 e in the median, and by about 0.3 e at most, in perchlorates, where our DFT code's match a calculation with all the electrons."}, "notes": ["A Bader charge is not an oxidation state: in a salt it's usually smaller, and in an alloy it also counts how the atoms share the space.", "Our own script averages the atoms' charges, and gives any maximum of the density on a bond between two like atoms of a non-metal or metalloid to those atoms.", "The values leave out spin–orbit coupling.", "The remaining notes are on the crystal's structure and ground state.", "Nearly all the compounds of Ra from which the hull is built are copies of like elements' compounds, so a missing competing phase is likelier than usual.", "The gap in r²SCAN is typically 20 to 30% too narrow, by our tests."], "values": {"mean_charges_e": {"Ra": 1.63, "Sr": 1.6, "Te": 3.4, "O": -1.38}, "mean_basin_volumes_Å3": {"Ra": 26.9, "Sr": 15.2, "Te": 8.4, "O": 14.5}}, "structure": {"cell": {"a": 8.694}, "sites": [["Ra", "8c", 0.25, 0.25, 0.25], ["Sr", "4a", 0, 0, 0], ["Te", "4b", 0.5, 0.5, 0.5], ["O", "24e", 0.2772, 0, 0]], "relaxed_in": "r²SCAN", "starting_structure": "a guess, made by putting other elements into another crystal's structure, with its cell estimated from like compounds, by learned potentials and a fit to DFT's volumes"}, "ground_state": {"method": "r²SCAN", "program": "our DFT code", "energy_above_hull_meV_per_atom": 0, "magnetic_order": "none"}, "notes_on_the_results": {"notes": ["The remaining notes are on the crystal's structure and ground state.", "The crystal's relaxation began in space group R-3 with 10 atoms in the primitive cell, and ended within 0.03 Å of the higher symmetry of space group Fm-3m."]}, "run_times": {"this_property": ["Our DFT code, r²SCAN single point with Bader charges (10 atoms, 6×6×6 k-mesh): 8 s on 4 vCPUs (AMD EPYC)."]}}